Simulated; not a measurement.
{"formula": "Cs4OAt2", "space_group": "I4/mmm", "property": "effective masses", "method": {"name": "r²SCAN+rVV10 without spin–orbit coupling or phonons, as the bare bands' conductivity masses, averaged over each edge's carriers at 300 K", "program": "The DFT code and BoltzTraP2 26.3.1"}, "notes": ["A carrier's mass is the harmonic mean over directions.", "The distance to the next band is the least at one k-point, among the states within 0.1 eV of the edge.", "Spin–orbit coupling on its heavy atoms can change the masses markedly.", "Values are capped at 50 mₑ. A heavier mass is only rough, and the interpolation's noise can make it far too light.", "The remaining notes are on the crystal's structure and ground state.", "Nearly all the compounds of At from which the hull is built are copies of like elements' compounds, so a missing competing phase is likelier than usual.", "Spin–orbit coupling, left out unless a result names it, is strong in At. In our r²SCAN tests it raised four astatides' formation energies by 0.2 eV per At atom, lowered KAtF₄'s by as much, and narrowed the astatides' gaps by up to 0.9 eV."], "caution": "Some of these results are doubtful; see the notes after them.", "structure": {"cell": {"a": 5.85, "c": 19.194}, "sites": [["Cs", "4c", 0, 0.5, 0], ["Cs", "4e", 0, 0, 0.1452], ["O", "2a", 0, 0, 0], ["At", "4e", 0, 0, 0.3554]], "relaxed_in": "r²SCAN+rVV10", "starting_structure": "a guess, made by putting other elements into another crystal's structure, with its cell estimated from like compounds, by learned potentials and a fit to DFT's volumes"}, "values": {"electron_mass_mₑ": 0.33, "electron_masses_by_direction_mₑ": {"in the ab plane": 0.31, "along c": 0.37}, "electron_density_of_states_mass_mₑ": 0.32, "effective_density_of_conduction_states_at_300_K_per_cm3": 4.6e+18, "conduction_bottom_at": "Γ", "distance_to_the_next_conduction_band_eV": 0.83, "hole_mass_mₑ": 1.2, "hole_masses_by_direction_mₑ": {"in the ab plane": 0.82, "along c": "over 50"}, "hole_density_of_states_mass_mₑ": 6.0, "effective_density_of_valence_states_at_300_K_per_cm3": 3.7e+20, "valence_top_at": "Γ", "distance_to_the_next_valence_band_eV": 0.0}, "ground_state": {"method": "r²SCAN+rVV10", "program": "dft", "energy_above_hull_meV_per_atom": 39, "magnetic_order": "none"}, "notes_on_the_results": {"notes": ["Holes, whose edge lies at Γ: 0.82 mₑ in the ab plane and over 1300 along c, with a harmonic mean of 1.23. Their density-of-states mass, with all bands and valleys, is 6.02 mₑ. Two bands meet at the edge, to within 5 meV.", "The gap of these bands, 0.97 eV, is well under HSE06's with spin–orbit coupling, 1.71, so their edges may be other states than the real ones, or have other shapes.", "The remaining notes are on the crystal's structure and ground state.", "At its size, the gap in r²SCAN+rVV10 is typically 20 to 40% too narrow, by our tests, and can be under half the real one."], "on_the_method": {"known_error": "These bands' gap is far from HSE06's, which our tests don't cover, and a light band's mass can then be off by a factor of two or more."}}, "run_times": {"this_property": ["r²SCAN+rVV10 single point with band energies, 2 runs (7 atoms, 64 k-points): 30 s (bands at 1 k-point) and 36 s (bands at 20 k-points) on 4 vCPUs (Intel Xeon).", "r²SCAN+rVV10 single point with band energies, 5 runs (7 atoms, 64 k-points): from 6 s (bands at 98 k-points) to 32 s (bands at 320 k-points) on 16 vCPUs, summing to 1.8 min.", "BoltzTraP2, band interpolation and Boltzmann transport (7 atoms, 4 bands, 583 irreducible k-points): 7 s on 4 vCPUs (AMD EPYC).", "Together these used 33 vCPU-minutes."]}}